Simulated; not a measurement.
{"formula": "Rb3CeP2S8", "space_group": "P2_1", "property": "orbital make-up of the electronic states", "method": {"name": "r²SCAN+rVV10, with Löwdin's projections of the states", "program": "our DFT code", "known_error": "In our tests on 61 crystals, our DFT code and VASP agreed within 0.05 eV on a centre and 1 point on a share nine times in ten, but another choice of orbitals often changes a share by 10 to 60% of itself, and typically moves a centre by 0.1 eV, or by 0.3 for an early metal's d and 0.7 for a metal's p."}, "notes": ["Our DFT code projects the states on free atoms' orbitals, made orthogonal by Löwdin's method, and our own script averages over energy, so counts and shares are approximate.", "A shell's centre is the mean energy of the middle 80% of its filled states, over all its element's atoms, and its marks are the means around their 10% and 90% points. Its count includes its share of the bonds, so a formally empty shell has one too.", "Energies are from the valence-band top, and states are counted down to −12 eV, or −17 for Rb 4p, Ce 5d, P 3p and S 3p. A shell may have gaps between its marks, so its centre is a mean and needn't be a level. Weight in a distant band can pull a mark far out, and the centre too.", "The shares of the highest filled and the lowest empty state are means over any states that are degenerate with them. Those within 0.3 eV can differ, since a flatter band nearby can outweigh that state.", "The rest of the states lies in shells that aren't named, such as most elements' outer s, or in no orbital, as between the atoms. Most metals' empty p shells aren't projected on, so their neighbours' counts and shares take in part of that weight.", "The d shell of Ce is wide enough to take in part of the neighbours' states, so its weight in the filled states can be too high.", "These states are calculated without spin–orbit coupling, which would split Ce 4f and Rb 4p.", "The remaining notes are on the crystal's structure and ground state.", "r²SCAN leaves the 4f electron of trivalent Ce at the Fermi level, which can make an insulator a metal. A partly filled 4f shell has several states in r²SCAN, and a calculation can end in one that is up to 0.1 eV per atom above the lowest.", "r²SCAN+rVV10 can choose the wrong magnetic order, or give one to a crystal that really has none."], "caution": "The crystal's structure or ground state is in some doubt; see the notes after the results.", "structure": {"cell": {"a": 9.765, "b": 6.755, "c": 11.383, "beta": 89.4}, "sites": [["Rb", "2a", 0.0997, 0.0023, 0.3479], ["Rb", "2a", 0.1402, 0.5037, 0.0903], ["Rb", "2a", 0.3387, 0.5, 0.5697], ["Ce", "2a", 0.3869, 0.9838, 0.848], ["P", "2a", 0.1248, 0.0048, 0.6869], ["P", "2a", 0.4054, 0.0199, 0.1654], ["S", "2a", 0.058, 0.509, 0.3922], ["S", "2a", 0.1429, 0.7567, 0.7916], ["S", "2a", 0.1517, 0.2469, 0.7937], ["S", "2a", 0.2319, 0.0059, 0.0671], ["S", "2a", 0.2968, 0.9986, 0.5823], ["S", "2a", 0.3985, 0.2598, 0.274], ["S", "2a", 0.4319, 0.563, 0.948], ["S", "2a", 0.4221, 0.7685, 0.2627]], "relaxed_in": "r²SCAN+rVV10", "starting_structure": "a guess, made by putting other elements into another crystal's structure, and relaxing or resizing it with learned potentials"}, "values": {"filled_shells": {"Rb 4p": {"electrons_per_atom": 6.0, "centre_eV": -11.21, "lower_mark_eV": -11.4, "upper_mark_eV": -10.9}, "Ce 5d": {"electrons_per_atom": 1.7, "centre_eV": null, "lower_mark_eV": null, "upper_mark_eV": -2.0}, "Ce 4f": {"electrons_per_atom": 1.2, "centre_eV": -0.23, "lower_mark_eV": -2.3, "upper_mark_eV": 0.0}, "P 3p": {"electrons_per_atom": 2.8, "centre_eV": null, "lower_mark_eV": null, "upper_mark_eV": -5.5}, "S 3p": {"electrons_per_atom": 4.7, "centre_eV": -3.17, "lower_mark_eV": -6.5, "upper_mark_eV": -1.6}}, "shares_within_0.3_eV_of_the_valence_band_top_percent": {"Ce 4f": 97, "S 3p": 2, "Ce 5d": 1, "the rest": 1}, "shares_within_0.3_eV_of_the_conduction_band_bottom_percent": {"Ce 4f": 94, "S 3p": 3, "Ce 5d": 1, "the rest": 2}, "shares_of_the_highest_filled_state_percent": {"Ce 4f": 96, "S 3p": 2, "Ce 5d": 1, "the rest": 1}, "shares_of_the_lowest_empty_state_percent": {"Ce 4f": 80, "S 3p": 7, "Ce 5d": 3, "P 3p": 1, "the rest": 9}, "other_spins_edge_below_the_valence_band_top_eV": 1.0, "other_spins_edge_above_the_conduction_band_bottom_eV": 0.37, "top_and_bottom_have_opposite_spins": false}, "ground_state": {"method": "r²SCAN+rVV10", "program": "our DFT code", "energy_above_hull_meV_per_atom": 0, "magnetic_order": "ferromagnetic", "kind_of_order_is_decided_in_this_method": false}, "notes_on_the_results": {"notes": ["Part of Ce 5d lies far down, among the s bands, which pull its lower mark down to −13.0 eV, and can pull its centre too, which comes out at −4.46 eV, so neither is given as a value.", "Part of P 3p lies far down, among the s bands, which pull its lower mark down to −13.8 eV, and can pull its centre too, which comes out at −8.64 eV, so neither is given as a value.", "The highest energy at which Rb 4p holds most of the states is −10.81 eV, and the next band begins 1.40 eV above that.", "The remaining notes are on the crystal's structure and ground state.", "The magnetic order is undecided, since the lowest states are too close to rank with confidence.", "The magnetic order is in doubt, since the runs that ranked the orders may have filled the orbitals differently.", "Beside the open 4f shell of trivalent Ce, the gap in r²SCAN+rVV10 usually opens at the 4f levels, and one of this size was typically a third of HSE06's in our tests."]}, "run_times": {"this_property": ["Our DFT code, r²SCAN+rVV10 single point with density of states (28 atoms, 45 k-points, 240-point k-mesh for the density of states, spin-polarised): 8.6 min on 16 vCPUs (AMD EPYC)."]}}